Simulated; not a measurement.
{"material": "Ibam SiS₂(100) on R3m MoS₂(0001)", "family": "junctions of semiconductors and insulators", "design": {"substrate": "MoS2 R3m", "film": "SiS2", "fit": 1}, "method": "One abrupt interface between two stoichiometric slabs in vacuum, at 0 K, with the film strained to the substrate. Each crystal was relaxed beforehand in r²SCAN+rVV10 in VASP. The learned potential PET-MAD ranked its faces and endings, and with D3 chose the arrangement, and but for a ferromagnet set the film's thinning and inner displacements and each slab's far face, which DFT holds as they are. r²SCAN+rVV10 in our DFT code (PAW, 480 eV, dipole correction) relaxed up to 6 Å on each side of the interface, and the same atoms of each slab alone, for up to three pairs of endings. The values are those of the pair with the highest work of separation less what its two cuts cost in the potential. Band edges are those of the unstrained bulk crystals in HSE06, plus any spin–orbit shift from r²SCAN in VASP, lined up by the atoms' potentials in each slab's middle, and followed to the interface along any field there.", "check_against_measurements": {"summary": "The valence offsets were compared with published measurements on 103 pairs, whatever face was measured, and the conduction offsets on 40, many of them derived from measured gaps. They were 0.91 and 0.93 eV off (root mean square). Half of the valence offsets were within 0.38 eV, but 19 missed by over 1 eV, and the worst by 3.9 eV. Sorted afterwards, those with a face that is said to be made neutral by a partly filled plane, or with a warning of a field, did no better than predicting no change, and those with a gap of over 6 eV were about 1.2 eV off. The work and the dipole are unchecked. About a fifth of the library was added after this comparison: most of its magnets, ordered alloys and semimetals, every crystal of over 24 atoms, and those with Pr, Nd or a noble gas.", "properties": {"valence offset": {"bar": "missed, with a mean error in a change of 0.92 eV, against a bar of 0.35 and 1.76 for predicting no change", "least_change_taken_as_resolved": "0.95 eV"}, "conduction offset": {"bar": "missed, with a mean error in a change of 0.70 eV, against a bar of 0.35 and 1.42 for predicting no change", "least_change_taken_as_resolved": "0.95 eV"}}}, "known_limit": "Our DFT code often warns that a k-mesh, which is shifted off Γ, lacks the crystal's symmetry. For 107 bulk crystals with that warning, the HSE06 gaps were within 0.1 eV of VASP's. Its effect on the slabs is untested.", "warnings": ["Nothing tests whether the two crystals would react, or whether this interface could be grown. Other faces, endings or oxygen contents can give very different values."], "substrate": {"formula": "MoS2", "space_group": "R3m", "lattice_lengths_A": [3.178, 3.178, 18.608], "face": "(0001)", "cells_in_the_ending": 1, "outer_planes_before_relaxing": "S, Mo at 1.6 Å", "hse06_gap_eV": 1.41, "spin_orbit_coupling_included": true, "bare_ionisation_energy_eV": 5.74, "bare_electron_affinity_eV": 4.33}, "film": {"formula": "SiS2", "space_group": "Ibam", "lattice_lengths_A": [5.58, 9.494, 5.525], "face": "(100)", "cells_in_the_ending": 1, "outer_planes_before_relaxing": "S₂, Si₂ at 1.2 Å, S₂ at 2.3 Å, S₂ at 2.8 Å", "hse06_gap_eV": 3.88, "spin_orbit_coupling_included": false, "bare_ionisation_energy_eV": 6.87, "bare_electron_affinity_eV": 2.99}, "fit": "1 cell of SiS₂(100) on 6 of MoS₂(0001), with [001] along [10-10], in 52.5 Å² and 114 atoms; the film is strained by +0.4% and −0.4% in the plane and −0.2% along its normal", "values": {"valence_offset_eV": -1.26, "conduction_offset_eV": 1.2, "work_of_separation_J_per_m2": 0.15, "shortest_distance_across_A": 3.47, "interface_dipole_eV": -0.13, "alignment": "straddling (type I), with the lower conduction edge in MoS₂ and the higher valence edge in MoS₂"}, "standard_errors": {}, "definitions": {"valence_offset_eV": "The film's valence edge less the substrate's.", "conduction_offset_eV": "The film's conduction edge less the substrate's.", "work_of_separation_J_per_m2": "The energy to part the interface into two relaxed slabs, with the film still strained.", "shortest_distance_across_A": "The shortest distance between an atom of the substrate and one of the film.", "interface_dipole_eV": "How far joining raises the film's levels against the substrate's, from where a common vacuum level puts them."}, "search": ["the learned potential PET-MAD, with D3's dispersion, relaxed 32 placings, and has a work of separation of 0.18 J/m² for this one", "MoS₂ ends, before relaxing and in one cell of its face, in S, Mo at 1.6 Å", "SiS₂ ends, before relaxing and in one cell of its face, in S₂, Si₂ at 1.2 Å, S₂ at 2.3 Å, S₂ at 2.8 Å"], "other_endings": [], "bonding": "shortest distance across 3.47 Å (S–S, the film's atom first); contacts within 1.17 times their covalent radii and 0.7 Å of both atoms' shortest: none", "structure": {"cell_A": [[0.0, 5.504, 0.0], [-9.533, 0.0, 0.0], [0.0, 0.0, 57.6]], "symbols": "S Mo S S Mo S S Mo S S Mo S S Mo S S Mo S S Mo S S Mo S S Mo S S Mo S S Mo S S Mo S S Mo S S Mo S S Mo S S Mo S S Mo S S Mo S S Mo S S Mo S S Mo S S Mo S S Mo S S Mo S S S Si Si S S S S Si Si S S S S Si Si S S S S Si Si S S S S Si Si S S S S Si Si S S S S Si Si S S", "substrate_atoms": 72, "positions_from_the_learned_potential_A": [[-4.77, 0.93, 6.91], [-4.77, 2.76, 8.46], [-4.77, 0.93, 10.02], [-6.36, 0.0, 13.05], [-6.36, 1.83, 14.61], [-6.36, 0.0, 16.16], [-6.36, 1.83, 19.26], [-4.77, 0.92, 20.81], [-6.36, 1.83, 22.37], [-4.76, 0.91, 25.39], [-4.76, 2.74, 26.95], [-4.76, 0.9, 28.5], [-6.36, 3.68, 6.91], [-6.36, 0.01, 8.46], [-6.36, 3.68, 10.02], [-7.94, 2.75, 13.05], [-7.94, 4.59, 14.61], [-7.94, 2.75, 16.16], [-7.94, 4.59, 19.26], [-6.36, 3.67, 20.81], [-7.94, 4.59, 22.37], [-6.35, 3.66, 25.39], [-6.35, 5.5, 26.95], [-6.35, 3.67, 28.5], [-1.59, 0.93, 6.91], [-1.59, 2.76, 8.46], [-1.59, 0.93, 10.02], [-3.18, 0.0, 13.05], [-3.18, 1.83, 14.61], [-3.18, 0.0, 16.16], [-3.18, 1.83, 19.26], [-1.59, 0.92, 20.81], [-3.18, 1.83, 22.37], [-1.58, 0.91, 25.4], [-1.59, 2.74, 26.95], [-1.58, 0.91, 28.51], [-3.18, 3.68, 6.91], [-3.18, 0.01, 8.46], [-3.18, 3.68, 10.02], [-4.77, 2.75, 13.05], [-4.77, 4.59, 14.61], [-4.77, 2.75, 16.16], [-4.77, 4.59, 19.26], [-3.18, 3.67, 20.81], [-4.77, 4.59, 22.37], [-3.17, 3.66, 25.4], [-3.17, 5.49, 26.95], [-3.17, 3.66, 28.51], [-7.95, 0.93, 6.91], [-7.95, 2.76, 8.46], [-7.95, 0.93, 10.02], [-0.0, 0.0, 13.05], [-0.0, 1.83, 14.61], [-9.53, 0.0, 16.16], [-0.0, 1.83, 19.26], [-7.94, 0.92, 20.81], [-9.53, 1.83, 22.37], [-7.94, 0.91, 25.39], [-7.94, 2.75, 26.95], [-7.94, 0.92, 28.5], [-0.0, 3.68, 6.91], [-0.0, 0.01, 8.46], [-0.0, 3.68, 10.02], [-1.59, 2.75, 13.05], [-1.59, 4.59, 14.61], [-1.59, 2.75, 16.16], [-1.59, 4.59, 19.26], [-0.0, 3.67, 20.81], [-1.59, 4.59, 22.37], [-9.53, 3.66, 25.4], [-9.53, 5.5, 26.95], [-9.53, 3.66, 28.5], [-8.25, 1.99, 50.69], [-5.98, 4.74, 50.68], [-7.12, 0.62, 49.52], [-7.12, 3.37, 49.52], [-5.98, 1.99, 48.36], [-8.28, 4.74, 48.37], [-3.48, 4.74, 47.84], [-1.23, 1.99, 47.83], [-2.36, 3.36, 46.66], [-2.35, 0.61, 46.66], [-1.22, 4.74, 45.49], [-3.49, 1.98, 45.5], [-8.25, 1.97, 45.05], [-5.99, 4.72, 45.05], [-7.12, 0.6, 43.88], [-7.12, 3.35, 43.88], [-5.98, 1.97, 42.71], [-8.25, 4.72, 42.71], [-3.48, 4.72, 42.26], [-1.22, 1.97, 42.26], [-2.35, 3.35, 41.09], [-2.35, 0.59, 41.09], [-1.22, 4.72, 39.93], [-3.49, 1.97, 39.93], [-8.25, 1.97, 39.48], [-5.99, 4.72, 39.48], [-7.12, 0.6, 38.31], [-7.12, 3.35, 38.31], [-5.98, 1.97, 37.15], [-8.25, 4.72, 37.15], [-3.49, 4.72, 36.7], [-1.23, 1.97, 36.71], [-2.36, 3.35, 35.53], [-2.36, 0.6, 35.54], [-1.23, 4.72, 34.36], [-3.47, 1.97, 34.35], [-8.29, 1.97, 33.87], [-5.97, 4.72, 33.87], [-7.12, 0.59, 32.72], [-7.13, 3.34, 32.72], [-5.99, 1.97, 31.57], [-8.27, 4.72, 31.57]], "relaxed_positions_A": [[-4.77, 0.93, 6.91], [-4.77, 2.76, 8.46], [-4.77, 0.93, 10.02], [-6.36, 0.0, 13.05], [-6.36, 1.83, 14.61], [-6.36, 0.0, 16.16], [-6.36, 1.83, 19.26], [-4.77, 0.92, 20.81], [-6.36, 1.83, 22.37], [-4.76, 0.91, 25.39], [-4.76, 2.74, 26.95], [-4.76, 0.9, 28.5], [-6.36, 3.68, 6.91], [-6.36, 0.01, 8.46], [-6.36, 3.68, 10.02], [-7.94, 2.75, 13.05], [-7.94, 4.59, 14.61], [-7.94, 2.75, 16.16], [-7.94, 4.59, 19.26], [-6.36, 3.67, 20.81], [-7.94, 4.59, 22.37], [-6.35, 3.66, 25.39], [-6.35, 5.5, 26.95], [-6.35, 3.67, 28.5], [-1.59, 0.93, 6.91], [-1.59, 2.76, 8.46], [-1.59, 0.93, 10.02], [-3.18, 0.0, 13.05], [-3.18, 1.83, 14.61], [-3.18, 0.0, 16.16], [-3.18, 1.83, 19.26], [-1.59, 0.92, 20.81], [-3.18, 1.83, 22.37], [-1.58, 0.91, 25.4], [-1.59, 2.74, 26.95], [-1.58, 0.91, 28.51], [-3.18, 3.68, 6.91], [-3.18, 0.01, 8.46], [-3.18, 3.68, 10.02], [-4.77, 2.75, 13.05], [-4.77, 4.59, 14.61], [-4.77, 2.75, 16.16], [-4.77, 4.59, 19.26], [-3.18, 3.67, 20.81], [-4.77, 4.59, 22.37], [-3.17, 3.66, 25.4], [-3.17, 5.49, 26.95], [-3.17, 3.66, 28.51], [-7.95, 0.93, 6.91], [-7.95, 2.76, 8.46], [-7.95, 0.93, 10.02], [0.0, 0.0, 13.05], [0.0, 1.83, 14.61], [-9.53, 0.0, 16.16], [0.0, 1.83, 19.26], [-7.94, 0.92, 20.81], [-9.53, 1.83, 22.37], [-7.94, 0.91, 25.39], [-7.94, 2.75, 26.95], [-7.94, 0.92, 28.5], [-0.0, 3.68, 6.91], [-0.0, 0.01, 8.46], [-0.0, 3.68, 10.02], [-1.59, 2.75, 13.05], [-1.59, 4.59, 14.61], [-1.59, 2.75, 16.16], [-1.59, 4.59, 19.26], [0.0, 3.67, 20.81], [-1.59, 4.59, 22.37], [-9.53, 3.66, 25.4], [-9.53, 5.5, 26.95], [-9.53, 3.66, 28.5], [-8.25, 1.99, 50.69], [-5.98, 4.74, 50.68], [-7.12, 0.62, 49.52], [-7.12, 3.37, 49.52], [-5.98, 1.99, 48.36], [-8.28, 4.74, 48.37], [-3.48, 4.74, 47.84], [-1.23, 1.99, 47.83], [-2.36, 3.36, 46.66], [-2.35, 0.61, 46.66], [-1.22, 4.74, 45.49], [-3.49, 1.98, 45.5], [-8.25, 1.97, 45.05], [-5.99, 4.72, 45.05], [-7.12, 0.6, 43.88], [-7.12, 3.35, 43.88], [-5.98, 1.97, 42.71], [-8.25, 4.72, 42.71], [-3.48, 4.72, 42.26], [-1.22, 1.97, 42.26], [-2.35, 3.35, 41.09], [-2.35, 0.59, 41.09], [-1.22, 4.72, 39.93], [-3.49, 1.97, 39.93], [-8.25, 1.97, 39.48], [-5.99, 4.72, 39.48], [-7.12, 0.6, 38.31], [-7.12, 3.35, 38.31], [-5.98, 1.97, 37.15], [-8.25, 4.72, 37.15], [-3.49, 4.72, 36.7], [-1.23, 1.97, 36.71], [-2.36, 3.35, 35.53], [-2.36, 0.6, 35.54], [-1.23, 4.72, 34.36], [-3.47, 1.97, 34.35], [-8.29, 1.97, 33.87], [-5.97, 4.72, 33.87], [-7.12, 0.59, 32.72], [-7.13, 3.34, 32.72], [-5.99, 1.97, 31.57], [-8.27, 4.72, 31.57]], "largest_force_eV_per_A": 0.076}, "run_times": ["structure search with the learned potential PET-MAD and D3 (114 atoms): 160 s on 16 vCPUs (AMD EPYC).", "r²SCAN+rVV10 potentials and edges of a bulk crystal in our DFT code, 2 runs (3 to 6 atoms): 4 to 9 s each on 16 vCPUs (AMD EPYC).", "HSE06 band edges of a bulk crystal in our DFT code, 2 runs (3 to 6 atoms): 7 to 17 s each on 16 vCPUs (AMD EPYC).", "r²SCAN+rVV10 relaxation of a slab in our DFT code, 3 runs (42 to 114 atoms): 36 to 126 s each on 16 vCPUs (AMD EPYC, Intel Xeon).", "r²SCAN+rVV10 single point of a slab in our DFT code, 3 runs (42 to 114 atoms): 19 to 59 s each on 16 vCPUs (AMD EPYC, Intel Xeon)."]}